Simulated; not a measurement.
{"material": "I4₁/amd ZrSiO₄(100) on I4₁/amd HfSiO₄(100)", "family": "junctions of semiconductors and insulators", "design": {"substrate": "HfSiO4", "film": "ZrSiO4", "fit": 1}, "method": "One abrupt interface between two stoichiometric slabs in vacuum, at 0 K, with the film strained to the substrate. Indices are on the axes of each space group's standard setting. Each crystal was relaxed beforehand in r²SCAN+rVV10 in VASP. The learned potential PET-MAD ranked its faces and endings, and with D3 chose the arrangement, and but for magnetic metals and some other magnets set the film's thinning and inner displacements and each slab's far face, which DFT holds as they are. r²SCAN+rVV10 in our DFT code (PAW, 480 eV, dipole correction) relaxed up to 6 Å on each side of the interface, and the same atoms of each slab alone, for up to three pairs of endings. The values are those of the pair with the highest work of separation less the cost of its two cuts, which is the potential's less what the bare slabs gain in DFT. Band edges are those of the unstrained bulk crystals in HSE06, plus any spin–orbit shift from r²SCAN in VASP, lined up by the atoms' potentials in each slab's middle, and followed to the interface along any field there.", "check_against_measurements": {"summary": "The valence offsets were compared with published measurements on 103 pairs, whatever face was measured, and the conduction offsets on 40, many of them derived from measured gaps. They were 0.91 and 0.93 eV off (root mean square). Half of the valence offsets were within 0.38 eV, but 19 missed by over 1 eV, and the worst by 3.9 eV. Sorted afterwards, those with a face that is said to be made neutral by a partly filled plane, or with a warning of a field, did no better than predicting no change, and those with a gap of over 6 eV were about 1.2 eV off. The work and the dipole are unchecked. About a fifth of the library was added after this comparison: most of its magnets, ordered alloys and semimetals, every crystal of over 24 atoms, and those with Pr, Nd or a noble gas.", "properties": {"valence offset": {"bar": "missed, with a mean error in a change of 0.92 eV, against a bar of 0.35 and 1.76 for predicting no change", "least_change_taken_as_resolved": "0.95 eV"}, "conduction offset": {"bar": "missed, with a mean error in a change of 0.70 eV, against a bar of 0.35 and 1.42 for predicting no change", "least_change_taken_as_resolved": "0.95 eV"}}}, "warnings": ["Nothing tests how far the two crystals would react in time, or whether this interface could be grown. Other faces, endings or oxygen contents can give very different values."], "substrate": {"formula": "HfSiO4", "space_group": "I4_1/amd", "lattice_lengths_A": [6.557, 6.557, 5.963], "face": "(100)", "cells_in_the_ending": 1, "outer_planes_before_relaxing": "O₂, Hf₂Si₂O₄ at 1.2 Å, O₂ at 2.4 Å", "on_the_relaxed_bare_face": "each element's outermost atom lies at a depth of 0.0 Å for O, 1.1 Å for Si and 1.2 Å for Hf", "hse06_gap_eV": 7.29, "r2scan_rvv10_gap_without_spin_orbit_coupling_eV": 6.06, "spin_orbit_coupling_included": true, "bare_ionisation_energy_eV": 9.15, "bare_electron_affinity_eV": 1.86}, "film": {"formula": "ZrSiO4", "space_group": "I4_1/amd", "lattice_lengths_A": [6.605, 6.605, 5.99], "face": "(100)", "cells_in_the_ending": 1, "outer_planes_before_relaxing": "O₂, Zr₂Si₂O₄ at 1.2 Å, O₂ at 2.4 Å", "on_the_relaxed_bare_face": "each element's outermost atom lies at a depth of 0.0 Å for O, 1.1 Å for Si and 1.2 Å for Zr", "note": "The lattice lengths are the unstrained crystal's, and the bare levels the strained film's.", "hse06_gap_eV": 6.49, "r2scan_rvv10_gap_without_spin_orbit_coupling_eV": 5.27, "spin_orbit_coupling_included": true, "bare_ionisation_energy_eV": 9.04, "bare_electron_affinity_eV": 2.55}, "fit": "1 cell of ZrSiO₄(100) on 1 of HfSiO₄(100), with [001] along [001], in 39.1 Å² and 144 atoms; the film is strained by −0.4% and −0.7% in the plane and +0.5% along its normal", "values": {"valence_offset_eV": -0.13, "conduction_offset_eV": -0.93, "work_of_separation_J_per_m2": 2.65, "shortest_distance_across_A": 2.11, "interface_dipole_eV": -0.24, "alignment": "between types I and II, as the two valence edges are nearly level"}, "standard_errors": {}, "definitions": {"valence_offset_eV": "The film's valence edge less the substrate's.", "conduction_offset_eV": "The film's conduction edge less the substrate's.", "work_of_separation_J_per_m2": "The energy to part the interface into two relaxed slabs, with the film still strained.", "shortest_distance_across_A": "The shortest distance between an atom of the substrate and one of the film.", "interface_dipole_eV": "How far joining raises the film's levels against the substrate's, from where a common vacuum level puts them."}, "search": ["the learned potential PET-MAD, with D3's dispersion, relaxed 32 placings, and has a work of separation of 2.62 J/m² for this one", "HfSiO₄ ends, before relaxing and in one cell of its face, in O₂, Hf₂Si₂O₄ at 1.2 Å, O₂ at 2.4 Å", "ZrSiO₄ ends, before relaxing and in one cell of its face, in O₂, Zr₂Si₂O₄ at 1.2 Å, O₂ at 2.4 Å"], "other_endings": [], "bonding": "shortest distance across 2.11 Å (O–Hf, the film's atom first); contacts within 1.17 times their covalent radii and 0.7 Å of both atoms' shortest: O–Hf 5.1 per nm² at 2.11 Å, Zr–O 5.1 per nm² at 2.13 Å", "structure": {"cell_A": [[5.963, 0.0, 0.0], [0.0, 6.557, 0.0], [0.0, 0.0, 51.84]], "symbols": "O O Hf Hf Si Si O O O O O O O O Hf Hf Si Si O O O O O O O O Hf Hf Si Si O O O O O O O O Hf Hf Si Si O O O O O O O O Hf Hf Si Si O O O O O O O O Hf Hf Si Si O O O O O O O O Zr Zr Si Si O O O O O O O O Zr Zr Si Si O O O O O O O O Zr Zr Si Si O O O O O O O O Zr Zr Si Si O O O O O O O O Zr Zr Si Si O O O O O O O O Zr Zr Si Si O O O O O O", "substrate_atoms": 72, "positions_from_the_learned_potential_A": [[4.72, 3.28, 6.6], [5.71, 0.0, 6.6], [1.42, 6.56, 7.83], [3.05, 3.28, 7.83], [5.93, 3.28, 7.66], [4.51, 6.55, 7.66], [1.11, 2.09, 7.65], [3.36, 1.18, 7.65], [1.11, 4.46, 7.65], [3.36, 5.37, 7.65], [5.49, 6.56, 9.0], [4.95, 3.28, 9.01], [1.88, 6.56, 9.85], [2.59, 3.28, 9.85], [4.49, 3.28, 11.06], [5.94, 6.56, 11.06], [2.97, 6.56, 11.06], [1.5, 3.28, 11.07], [4.04, 5.34, 11.07], [0.43, 4.49, 11.07], [4.04, 1.21, 11.07], [0.43, 2.06, 11.07], [2.57, 3.28, 12.28], [1.9, 6.56, 12.28], [4.89, 3.28, 13.13], [5.55, 6.56, 13.13], [1.49, 6.56, 14.34], [2.98, 3.28, 14.34], [0.0, 3.28, 14.34], [4.47, 6.56, 14.34], [1.08, 2.07, 14.34], [3.4, 1.21, 14.34], [1.08, 4.49, 14.34], [3.4, 5.34, 14.34], [5.55, 0.0, 15.56], [4.89, 3.28, 15.56], [1.9, 6.56, 16.41], [2.57, 3.28, 16.41], [4.47, 3.28, 17.62], [0.0, 6.56, 17.62], [2.98, 6.56, 17.62], [1.49, 3.28, 17.62], [4.06, 5.34, 17.62], [0.41, 4.49, 17.62], [4.06, 1.21, 17.62], [0.41, 2.07, 17.62], [2.57, 3.28, 18.84], [1.9, 6.56, 18.84], [4.89, 3.28, 19.69], [5.55, 6.56, 19.69], [1.49, 0.0, 20.91], [2.98, 3.28, 20.91], [5.96, 3.28, 20.9], [4.48, 6.56, 20.9], [1.07, 2.07, 20.9], [3.4, 1.21, 20.9], [1.07, 4.49, 20.9], [3.4, 5.34, 20.9], [5.55, 6.56, 22.12], [4.89, 3.28, 22.12], [1.91, 6.55, 22.98], [2.56, 3.28, 22.98], [4.47, 3.28, 24.19], [0.0, 6.56, 24.19], [2.98, 6.56, 24.19], [1.49, 3.28, 24.19], [4.06, 5.34, 24.19], [0.42, 4.49, 24.19], [4.06, 1.21, 24.19], [0.42, 2.07, 24.19], [2.57, 3.28, 25.4], [1.91, 0.0, 25.4], [1.74, 6.56, 45.24], [2.73, 3.28, 45.24], [4.41, 3.28, 44.01], [0.06, 6.56, 44.01], [2.94, 6.56, 44.18], [1.53, 3.28, 44.18], [4.08, 1.18, 44.19], [0.39, 2.09, 44.19], [4.08, 5.37, 44.19], [0.39, 4.46, 44.19], [2.5, 3.28, 42.82], [1.98, 6.56, 42.82], [4.87, 3.28, 41.97], [5.56, 0.0, 41.97], [1.51, 0.0, 40.76], [2.96, 3.28, 40.76], [5.95, 3.28, 40.75], [4.49, 6.56, 40.75], [1.06, 4.49, 40.75], [3.41, 5.34, 40.74], [1.06, 2.07, 40.74], [3.42, 1.21, 40.74], [5.54, 6.56, 39.53], [4.89, 3.28, 39.53], [1.91, 0.0, 38.66], [2.56, 3.28, 38.66], [4.48, 3.28, 37.43], [5.96, 0.0, 37.43], [2.97, 0.0, 37.43], [1.5, 3.28, 37.43], [4.05, 1.21, 37.43], [0.42, 2.07, 37.43], [4.05, 5.35, 37.43], [0.42, 4.49, 37.43], [2.56, 3.28, 36.21], [1.91, 0.0, 36.21], [4.89, 3.28, 35.34], [5.54, 6.56, 35.34], [1.49, 0.0, 34.11], [2.98, 3.28, 34.11], [5.95, 3.28, 34.11], [4.48, 0.0, 34.11], [1.07, 4.49, 34.11], [3.4, 5.35, 34.11], [1.07, 2.07, 34.11], [3.4, 1.21, 34.12], [5.54, 6.56, 32.89], [4.89, 3.28, 32.89], [1.91, 0.0, 32.02], [2.56, 3.28, 32.02], [4.47, 3.28, 30.8], [5.96, 0.0, 30.8], [2.97, 0.0, 30.8], [1.5, 3.28, 30.8], [4.05, 1.21, 30.8], [0.42, 2.07, 30.8], [4.05, 5.35, 30.8], [0.42, 4.49, 30.8], [2.56, 3.28, 29.58], [1.91, 6.56, 29.58], [4.89, 3.28, 28.71], [5.54, 6.56, 28.71], [1.49, 0.0, 27.49], [2.98, 3.28, 27.49], [5.95, 3.28, 27.49], [4.48, 6.56, 27.49], [1.07, 4.49, 27.49], [3.41, 5.35, 27.49], [1.07, 2.07, 27.49], [3.41, 1.21, 27.49], [5.54, 0.0, 26.26], [4.89, 3.28, 26.26]], "relaxed_positions_A": [[4.72, 3.28, 6.6], [5.71, 0.0, 6.6], [1.42, 6.56, 7.83], [3.05, 3.28, 7.83], [5.93, 3.28, 7.66], [4.51, 6.55, 7.66], [1.11, 2.09, 7.65], [3.36, 1.18, 7.65], [1.11, 4.46, 7.65], [3.36, 5.37, 7.65], [5.49, 6.56, 9.0], [4.95, 3.28, 9.01], [1.88, 6.56, 9.85], [2.59, 3.28, 9.85], [4.49, 3.28, 11.06], [5.94, 6.56, 11.06], [2.97, 6.56, 11.06], [1.5, 3.28, 11.07], [4.04, 5.34, 11.07], [0.43, 4.49, 11.07], [4.04, 1.21, 11.07], [0.43, 2.06, 11.07], [2.57, 3.28, 12.28], [1.9, 6.56, 12.28], [4.89, 3.28, 13.13], [5.55, 6.56, 13.13], [1.49, 6.56, 14.34], [2.98, 3.28, 14.34], [0.0, 3.28, 14.34], [4.47, 6.56, 14.34], [1.08, 2.07, 14.34], [3.4, 1.21, 14.34], [1.08, 4.49, 14.34], [3.4, 5.34, 14.34], [5.55, 0.0, 15.56], [4.89, 3.28, 15.56], [1.9, 6.56, 16.41], [2.57, 3.28, 16.41], [4.47, 3.28, 17.62], [0.0, 6.56, 17.62], [2.98, 6.56, 17.62], [1.49, 3.28, 17.62], [4.06, 5.34, 17.62], [0.41, 4.49, 17.62], [4.06, 1.21, 17.62], [0.41, 2.07, 17.62], [2.57, 3.28, 18.84], [1.9, 6.56, 18.84], [4.89, 3.28, 19.69], [5.55, 6.56, 19.69], [1.49, -0.0, 20.91], [2.98, 3.28, 20.91], [5.96, 3.28, 20.9], [4.47, 6.56, 20.9], [1.07, 2.07, 20.9], [3.4, 1.21, 20.9], [1.07, 4.49, 20.9], [3.4, 5.34, 20.9], [5.55, 6.56, 22.12], [4.89, 3.28, 22.12], [1.91, 6.56, 22.97], [2.56, 3.28, 22.97], [4.47, 3.28, 24.19], [-0.0, 6.56, 24.19], [2.98, 6.56, 24.19], [1.49, 3.28, 24.19], [4.06, 5.34, 24.19], [0.42, 4.49, 24.19], [4.06, 1.21, 24.19], [0.42, 2.07, 24.19], [2.57, 3.28, 25.4], [1.91, -0.0, 25.4], [1.74, 6.55, 45.24], [2.73, 3.28, 45.24], [4.41, 3.28, 44.01], [0.06, 6.56, 44.01], [2.94, 6.56, 44.18], [1.53, 3.28, 44.18], [4.08, 1.18, 44.19], [0.39, 2.09, 44.19], [4.08, 5.37, 44.19], [0.39, 4.46, 44.19], [2.5, 3.28, 42.82], [1.98, 6.56, 42.82], [4.87, 3.28, 41.97], [5.56, 0.0, 41.97], [1.51, -0.0, 40.76], [2.96, 3.28, 40.76], [5.95, 3.28, 40.75], [4.49, 6.56, 40.75], [1.06, 4.49, 40.75], [3.41, 5.34, 40.75], [1.06, 2.06, 40.74], [3.42, 1.21, 40.75], [5.54, 6.56, 39.53], [4.89, 3.28, 39.53], [1.91, 0.0, 38.66], [2.56, 3.28, 38.66], [4.48, 3.28, 37.43], [5.96, 0.0, 37.43], [2.97, 0.0, 37.43], [1.5, 3.28, 37.43], [4.05, 1.21, 37.43], [0.42, 2.07, 37.43], [4.05, 5.35, 37.43], [0.42, 4.49, 37.43], [2.56, 3.28, 36.21], [1.91, 0.0, 36.21], [4.89, 3.28, 35.34], [5.54, 6.56, 35.34], [1.49, 0.0, 34.11], [2.98, 3.28, 34.11], [5.95, 3.28, 34.11], [4.48, -0.0, 34.11], [1.07, 4.49, 34.11], [3.4, 5.35, 34.11], [1.07, 2.07, 34.11], [3.4, 1.21, 34.12], [5.54, 6.56, 32.89], [4.89, 3.28, 32.89], [1.91, 0.0, 32.02], [2.56, 3.28, 32.02], [4.48, 3.28, 30.8], [5.96, 0.0, 30.8], [2.97, 0.0, 30.8], [1.5, 3.28, 30.8], [4.05, 1.21, 30.8], [0.42, 2.07, 30.8], [4.05, 5.35, 30.8], [0.42, 4.49, 30.8], [2.56, 3.28, 29.58], [1.91, 6.56, 29.58], [4.89, 3.28, 28.71], [5.54, 6.56, 28.71], [1.49, 0.0, 27.49], [2.98, 3.28, 27.49], [5.95, 3.28, 27.48], [4.48, 6.56, 27.48], [1.07, 4.49, 27.49], [3.41, 5.35, 27.49], [1.07, 2.07, 27.49], [3.41, 1.21, 27.49], [5.54, 0.0, 26.26], [4.9, 3.28, 26.26]], "largest_force_eV_per_A": 0.057}, "run_times": ["structure search with the learned potential PET-MAD and D3 (144 atoms): 329 s on 16 vCPUs (AMD EPYC).", "r²SCAN+rVV10 potentials and edges of a bulk crystal in our DFT code, 2 runs (12 atoms): 5 to 7 s each on 16 vCPUs (AMD EPYC).", "HSE06 band edges of a bulk crystal in our DFT code, 2 runs (12 atoms): 9 to 29 s each on 16 vCPUs (AMD EPYC, Intel Xeon).", "r²SCAN+rVV10 relaxation of a slab in our DFT code, 3 runs (72 to 144 atoms): 76 to 367 s each on 16 vCPUs (AMD EPYC).", "r²SCAN+rVV10 single point of a slab in our DFT code, 3 runs (72 to 144 atoms): 26 to 191 s each on 16 vCPUs (AMD EPYC)."]}